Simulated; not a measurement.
{"property": "nucleation of a metal on a surface: a small cluster, flat against heaped", "metal": "Bi", "atoms": 5, "substrate": "bare β-Si₃N₄(0001)", "series": ["Bi clusters on bare β-Si₃N₄(0001), by the number of atoms", "Clusters of 5 atoms on bare β-Si₃N₄(0001), by the metal", "Clusters of 5 Bi atoms, by the substrate"], "slab": "The slab was cut from the bulk crystal, with five atomic planes. Its lowest layers are held at the bulk's places, and their cut bonds are capped with H. Its top was annealed with the learned potential PET-MAD-S 1.6, and r²SCAN+rVV10 then chose among several forms. Its cell has 123 atoms. This is the cleaved face, whose threefold Si and twofold N atoms have states in the gap. The crystal's own narrow channels run straight through the slab, to its held back. So a structure in which the slab's atoms have moved far can count some of that gain as binding.", "method": "Plane-wave PAW DFT, with a dipole correction, a 2×2 k-mesh and 0.03 eV of Gaussian smearing, from which the energies are extrapolated to none. r²SCAN+rVV10 (cutoff 510 eV) chose the structures. PBEsol (510 eV) and rev-vdW-DF2 (510 eV) relaxed those again wherever they give a value, with no wider search. All are on r²SCAN+rVV10's lattice. In the DFT code each final energy had a search for lower electronic states with collinear spins, which doesn't try every magnetic order. There is no spin–orbit, zero-point or thermal term, and no vibrations were calculated. The free atom is in each method's lowest state, which needn't be the real atom's.", "search": "The learned potentials PET-MAD-S v1.6.0 and PET-OMat-S v1.0.0 (with D3) and a third one relaxed 490 random, grown and altered starts, and any that split or came within 4.3 Å of its periodic image was dropped. r²SCAN+rVV10 at 450 eV on a 1×1 k-mesh shifted off Γ began to relax 18 of their low structures, and went on with 4, of which 2 had the full settings. A potential also chose some of the relaxations' steps, but every structure here ends on DFT's own forces (at most 0.06 eV/Å, or 0.08 in the other relaxed methods).", "definitions": "A cluster is heaped if an atom sits on top of others, or stands over 1.2 Å above one and clearly further from the slab, so an upright one counts. Any other is called flat, and can be tilted, puckered or even three-dimensional. Either may be a saddle. One under which a bond of the slab has parted counts apart, as reacted. Reactions, alloying and defects weren't searched for. But for their difference, the energies are of the lower of flat and heaped, and a positive binding is a gain.", "known_errors": "This method missed our own marks against measurements. In r²SCAN+rVV10, dimers' binding on metals had a median error of 47% (0.09 eV; always guessing the measured median gives 34%), too strong in 6 of 14, with the right sign in 10 of 11 changes over 0.1 eV. Lone atoms' binding, nearly all on metals, had a median error of 26% (0.53 eV; always guessing the measured median gives 15%), too strong in 21 of 26, with the right sign in 48 of 62 changes over 0.1 eV. Whether the flat cluster of six is the lower gave the observed wetting in 50 of 59 pairs, and wrongly said 'wets' in 9 and 'does not wet' in 0, while guessing that metals alone are wetted gets 50. No nitride, silica or passivated face was among these. A search of twice the effort from another seed, on 25 random pairs of this sort, ended over 0.1 eV lower for 8 of 129 structures and as much higher for 1 (by at most 1.2 eV, or 11% of that one's binding against free atoms). It found 6 forms that the first hadn't, and missed 3. With a denser mesh (and a metal one layer thicker) or a wider sheet, the binding per atom of 12 clusters of four against free atoms moved by at most 0.09 eV (2%). Heaped less flat moved by at most 0.11 eV (10% of its mean size), but for one case whose new search missed the lowest heap, by 2.0 eV.", "energies_eV": {"heaped less flat, for the whole cluster (positive if flat is lower)": {"r²SCAN+rVV10": 0.47, "PBEsol": 0.5, "rev-vdW-DF2": 0.48}, "binding per atom, against lone adatoms": {"r²SCAN+rVV10": 0.65, "PBEsol": 0.68, "rev-vdW-DF2": 0.62}, "binding of the last atom, against a lone adatom": {"r²SCAN+rVV10": 0.15, "PBEsol": 0.12, "rev-vdW-DF2": 0.1}, "binding per atom, against free atoms": {"r²SCAN+rVV10": 3.48, "PBEsol": 3.76, "rev-vdW-DF2": 3.67}, "binding against two clusters, of 3 and 2 atoms": {"r²SCAN+rVV10": -0.15, "PBEsol": -0.16, "rev-vdW-DF2": -0.16}}, "agreement_on_the_sign": {"heaped less flat, for the whole cluster (positive if flat is lower)": "all 3 methods agree", "binding per atom, against lone adatoms": "all 3 methods agree"}, "structures_in_r²SCAN+rVV10": {"surface_cell_ang": [[13.16, 0.0], [-6.58, 11.4]], "flat": {"shape": "planar", "raised_atoms": 0, "distances_between_neighbours_ang": [3.18, 3.18, 3.69, 3.84, 3.85], "each_atom's_nearest_in_the_slab_ang": ["N 2.21", "N 2.21", "N 2.22", "N 2.21", "N 2.27"], "heights_over_the_clean_slab's_highest_atom_but_H_ang": [1.53, 1.54, 1.52, 1.55, 1.61], "largest_move_of_a_slab_atom_but_H_ang": 0.38, "bader_charge_e": 2.2, "atoms'_Hirshfeld_moments_muB": [0.0, 0.0, 0.5, 0.1, 0.2], "moment_of_the_cell_muB": 1.0, "highest_filled_and_lowest_empty_level_on_the_mesh_from_the_vacuum_eV": [-3.94, -3.33], "binding_within_the_cluster_lifted_off_and_frozen_eV": 4.37, "binding_of_that_frozen_cluster_to_the_slab_eV": 13.01, "distance_to_its_periodic_image_ang": 4.5, "atoms_from_its_middle_ang": ["Bi 3.40 0.57 -0.02", "Bi -3.51 0.03 -0.01", "Bi 0.15 -1.18 -0.03", "Bi -3.15 -3.14 0.00", "Bi 3.11 3.73 0.06"], "nearest_slab_atoms_ang": ["N 2.26 0.95 -1.87", "N -2.48 0.79 -1.81", "N -4.34 -2.83 -1.85", "N -0.08 -2.47 -1.83", "N 4.08 4.62 -1.79", "Si 1.63 2.52 -1.79", "Si -5.01 -1.24 -1.82", "Si -1.18 -3.75 -1.75", "Si -0.77 0.68 -1.78", "Si 5.45 0.08 -1.77", "Si 0.40 -1.66 -3.26", "Si 2.78 0.10 -3.25", "Si -3.46 0.93 -3.23", "Si -3.83 -3.69 -3.23"]}, "heaped": {"shape": "three-dimensional", "raised_atoms": 1, "distances_between_neighbours_ang": [3.02, 3.03, 3.03, 3.78], "each_atom's_nearest_in_the_slab_ang": ["N 4.03", "N 2.24", "N 2.22", "N 2.23", "N 2.24"], "heights_over_the_clean_slab's_highest_atom_but_H_ang": [3.05, 1.57, 1.49, 1.48, 1.47], "largest_move_of_a_slab_atom_but_H_ang": 0.4, "bader_charge_e": 1.98, "atoms'_Hirshfeld_moments_muB": [0.0, 0.7, 0.0, 0.0, 0.0], "moment_of_the_cell_muB": 1.0, "highest_filled_and_lowest_empty_level_on_the_mesh_from_the_vacuum_eV": [-4.45, -3.26], "binding_within_the_cluster_lifted_off_and_frozen_eV": 4.96, "binding_of_that_frozen_cluster_to_the_slab_eV": 11.94, "distance_to_its_periodic_image_ang": 6.8, "atoms_from_its_middle_ang": ["Bi 0.17 -1.15 1.24", "Bi -0.63 4.58 -0.24", "Bi -1.42 0.88 -0.32", "Bi -0.84 -3.53 -0.33", "Bi 2.73 -0.78 -0.34"], "nearest_slab_atoms_ang": ["N -0.07 1.14 -2.06", "N -1.77 -2.49 -2.07", "N -1.79 5.10 -2.09", "N 2.30 -2.15 -2.06", "Si 1.24 -3.47 -2.01", "Si 1.63 1.01 -2.02", "Si -2.45 -0.93 -2.02", "Si 1.34 4.15 -2.04", "Si 2.81 -1.33 -3.50", "Si -1.01 1.24 -3.49", "Si -1.36 -3.36 -3.50", "Si -1.32 4.21 -3.51", "N 4.76 1.29 -2.05", "N -0.11 -6.36 -2.03"]}}, "lone_adatom": {"binding_against_the_free_atom_eV": {"r²SCAN+rVV10": 2.83, "PBEsol": 3.08, "rev-vdW-DF2": 3.04}, "in_r²SCAN+rVV10": {"each_atom's_nearest_in_the_slab_ang": ["N 2.28, N 2.44"], "heights_over_the_clean_slab's_highest_atom_but_H_ang": [1.07], "largest_move_of_a_slab_atom_but_H_ang": 0.38, "bader_charge_e": 0.99, "atoms'_Hirshfeld_moments_muB": [0.0], "moment_of_the_cell_muB": 1.0, "highest_filled_and_lowest_empty_level_on_the_mesh_from_the_vacuum_eV": [-5.02, -3.61]}}, "free_atom's_unpaired_electrons": {"r²SCAN+rVV10": 3.0, "PBEsol": 3.0, "rev-vdW-DF2": 3.0, "HSE06+D3(BJ)": 3.0}, "clean_slab_in_r²SCAN+rVV10": {"band_edges_from_the_vacuum_on_a_3x3_mesh_through_Gamma_eV": [-6.19, -3.34]}, "other_runs": "Those of the lone adatom, the clean slab and the other references are in this pair's record of two atoms, and each smaller cluster's in its own.", "run_times": ["relaxations with a learned potential, and not DFT, 5 runs (128 atoms): 1 to 24 s each on one shared H100.", "search for a cluster's structures on the learned potential PET-MAD-S v1.6.0 (128 atoms): 677 s on 8 vCPUs (Intel Xeon).", "search for a cluster's structures on the learned potential PET-OMat-S v1.0.0 (128 atoms): 388 s on 8 vCPUs (Intel Xeon).", "r²SCAN+rVV10 points of a first look at a cluster, in the DFT code, 4 runs (128 atoms): 11 to 15 s each on one H100.", "r²SCAN+rVV10 points of a first look at a cluster (first steps chosen on PET-MAD-S v1.6.0, corrected to them), in the DFT code, 10 runs (128 atoms): 21 to 31 s each on one H100.", "r²SCAN+rVV10 points of a first look at a cluster (first steps chosen on PET-OMat-S v1.0.0, corrected to them), in the DFT code, 4 runs (128 atoms): 19 to 21 s each on one H100.", "r²SCAN+rVV10 points that relax a cluster, in the DFT code, 2 runs (128 atoms): 13 to 14 s each on one H100.", "r²SCAN+rVV10 points that relax a cluster (first steps chosen on PET-OMat-S v1.0.0, corrected to them), in the DFT code (128 atoms): 26 s on one H100.", "r²SCAN+rVV10 points that relax a cluster (first steps chosen on PET-MAD-S v1.6.0, corrected to them), in the DFT code (128 atoms): 26 s on one H100.", "r²SCAN+rVV10 points that relax a cluster, with the search for lower states, in the DFT code, 2 runs (128 atoms): 18 to 35 s each on one H100.", "PBEsol points that relax a cluster, with the search for lower states, in the DFT code, 2 runs (128 atoms): 19 to 21 s each on one H100.", "rev-vdW-DF2 points that relax a cluster, with the search for lower states, in the DFT code, 2 runs (128 atoms): 21 to 22 s each on one H100.", "r²SCAN+rVV10 single points of a cluster lifted off its slab, with the search for lower states, in the DFT code, 2 runs (5 atoms): 13 to 19 s each on one H100."]}